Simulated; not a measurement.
{"property": "nucleation of a metal on a surface: a small cluster, flat against heaped", "metal": "W", "atoms": 3, "substrate": "bare ZrN(100)", "series": ["W clusters on bare ZrN(100), by the number of atoms", "Clusters of 3 atoms on bare ZrN(100), by the metal", "Clusters of 3 W atoms, by the substrate"], "slab": "The slab was cut from the bulk crystal, with 4 atomic layers. The lowest 2 are held at the bulk's places. Its cell has 104 atoms. ", "method": "Plane-wave PAW DFT, with a dipole correction, a 3×3 k-mesh and 0.15 eV of Gaussian smearing, from which the energies are extrapolated to none. r²SCAN+rVV10 (cutoff 510 eV) chose the structures. RPBE (510 eV) and PBEsol (510 eV) relaxed those again wherever they give a value, with no wider search. All are on r²SCAN+rVV10's lattice. In the DFT code each final energy had a search for lower electronic states with collinear spins, which doesn't try every magnetic order. There is no spin–orbit, zero-point or thermal term, and no vibrations were calculated. The free atom is in each method's lowest state, which needn't be the real atom's.", "search": "The learned potentials PET-MAD-S v1.6.0 and PET-OMat-S v1.0.0 (with D3) and a third one relaxed 370 random, grown and altered starts, and any that split or came within 4.3 Å of its periodic image was dropped. r²SCAN+rVV10 at 450 eV on a 2×2 k-mesh shifted off Γ began to relax 9 of their low structures, and went on with 3, of which 1 had the full settings. A potential also chose some of the relaxations' steps, but every structure here ends on DFT's own forces (at most 0.06 eV/Å, or 0.08 in the other relaxed methods).", "definitions": "A cluster is heaped if an atom sits on top of others, or stands over 1.2 Å above one and clearly further from the slab, so an upright one counts. Any other is called flat, and can be tilted, puckered or even three-dimensional. Either may be a saddle. One under which a bond of the slab has parted counts apart, as reacted. Reactions, alloying and defects weren't searched for. But for their difference, the energies are of the lower of flat and heaped, and a positive binding is a gain.", "known_errors": "This method missed our own marks against measurements. In r²SCAN+rVV10, dimers' binding on metals had a median error of 47% (0.09 eV; always guessing the measured median gives 34%), too strong in 6 of 14, with the right sign in 10 of 11 changes over 0.1 eV. Lone atoms' binding, nearly all on metals, had a median error of 26% (0.53 eV; always guessing the measured median gives 15%), too strong in 21 of 26, with the right sign in 48 of 62 changes over 0.1 eV. Whether the flat cluster of six is the lower gave the observed wetting in 50 of 59 pairs, and wrongly said 'wets' in 9 and 'does not wet' in 0, while guessing that metals alone are wetted gets 50. No nitride, silica or passivated face was among these. A search of twice the effort from another seed, on 25 random pairs of this sort, ended over 0.1 eV lower for 8 of 129 structures and as much higher for 1 (by at most 1.2 eV, or 11% of that one's binding against free atoms). It found 6 forms that the first hadn't, and missed 3. With a denser mesh (and a metal one layer thicker) or a wider sheet, the binding per atom of 12 clusters of four against free atoms moved by at most 0.09 eV (2%). Heaped less flat moved by at most 0.11 eV (10% of its mean size), but for one case whose new search missed the lowest heap, by 2.0 eV.", "energies_eV": {"binding per atom, against lone adatoms": {"r²SCAN+rVV10": 1.28, "RPBE": 1.28, "PBEsol": 1.43}, "binding of the last atom, against a lone adatom": {"r²SCAN+rVV10": 1.89, "RPBE": 1.79, "PBEsol": 2.01}, "energy per atom over the bulk metal": {"r²SCAN+rVV10": 2.99, "RPBE": 2.85, "PBEsol": 2.92}, "binding per atom, against free atoms": {"r²SCAN+rVV10": 5.37, "RPBE": 4.81, "PBEsol": 6.22}}, "agreement_on_the_sign": {"binding per atom, against lone adatoms": "all 3 methods agree"}, "forms_not_found": {"heaped": "Of the heaped structures that r²SCAN+rVV10 followed, 1 became flat."}, "structures_in_r²SCAN+rVV10": {"surface_cell_ang": [[11.67, 0.0], [0.0, 11.67]], "flat": {"shape": "planar", "raised_atoms": 0, "distances_between_neighbours_ang": [2.44, 2.45], "each_atom's_nearest_in_the_slab_ang": ["N 2.01", "N 2.00", "N 2.00"], "heights_over_the_clean_slab's_highest_atom_but_H_ang": [1.81, 1.84, 1.83], "largest_move_of_a_slab_atom_but_H_ang": 0.2, "bader_charge_e": -0.57, "atoms'_Hirshfeld_moments_muB": [0.6, 0.5, -0.2], "moment_of_the_cell_muB": 1.1, "work_function_eV": 3.42, "binding_within_the_cluster_lifted_off_and_frozen_eV": 6.13, "binding_of_that_frozen_cluster_to_the_slab_eV": 9.97, "distance_to_its_periodic_image_ang": 8.1, "atoms_from_its_middle_ang": ["W -0.21 1.05 -0.02", "W -1.70 -0.89 0.01", "W 1.91 -0.16 0.01"], "nearest_slab_atoms_ang": ["N 2.39 -0.31 -1.93", "N -2.08 -1.20 -1.93", "N -0.29 1.47 -1.98", "Zr 0.19 -0.97 -1.95", "Zr 2.03 1.99 -1.83", "Zr -2.63 1.07 -1.83", "Zr 2.88 -2.61 -1.88", "Zr -1.64 -3.52 -1.88", "Zr -0.75 3.77 -1.88", "Zr -4.35 -1.68 -1.87", "Zr 4.67 0.15 -1.88"]}}, "lone_adatom": {"binding_against_the_free_atom_eV": {"r²SCAN+rVV10": 4.08, "RPBE": 3.53, "PBEsol": 4.79}, "in_r²SCAN+rVV10": {"each_atom's_nearest_in_the_slab_ang": ["N 1.94"], "heights_over_the_clean_slab's_highest_atom_but_H_ang": [1.72], "largest_move_of_a_slab_atom_but_H_ang": 0.22, "bader_charge_e": -0.58, "atoms'_Hirshfeld_moments_muB": [0.0], "moment_of_the_cell_muB": 0.0, "work_function_eV": 2.49}}, "free_atom's_unpaired_electrons": {"r²SCAN+rVV10": 6.0, "RPBE": 6.0, "PBEsol": 6.0}, "bulk_metal_cohesive_energy_eV": {"r²SCAN+rVV10": 8.35, "RPBE": 7.66, "PBEsol": 9.14}, "clean_slab_in_r²SCAN+rVV10": {"work_function_eV": 2.29}, "other_runs": "Those of the lone adatom, the clean slab and the other references are in this pair's record of two atoms, and each smaller cluster's in its own.", "run_times": ["relaxations with a learned potential, and not DFT, 3 runs (107 atoms): 1 to 15 s each on one shared H100.", "search for a cluster's structures on the learned potential PET-MAD-S v1.6.0 (107 atoms): 734 s on 8 vCPUs (AMD EPYC).", "search for a cluster's structures on the learned potential PET-OMat-S v1.0.0 (107 atoms): 611 s on 8 vCPUs (AMD EPYC).", "r²SCAN+rVV10 points of a first look at a cluster, in the DFT code, 4 runs (107 atoms): 212 to 537 s each on 16 vCPUs (AMD EPYC, Intel Xeon).", "r²SCAN+rVV10 points of a first look at a cluster (first steps chosen on PET-OMat-S v1.0.0, corrected to them), in the DFT code, 2 runs (107 atoms): 336 to 1,079 s each on 16 vCPUs (Intel Xeon, Intel Xeon Platinum 8488C).", "r²SCAN+rVV10 points of a first look at a cluster (first steps chosen on PET-MAD-S v1.6.0, corrected to them), in the DFT code, 3 runs (107 atoms): 299 to 525 s each on 16 vCPUs (AMD EPYC, AMD EPYC 9755, Intel Xeon 6975P-C).", "r²SCAN+rVV10 points that relax a cluster (first steps chosen on PET-OMat-S v1.0.0, corrected to them), in the DFT code (107 atoms): 1,166 s on 16 vCPUs (AMD EPYC 9755).", "r²SCAN+rVV10 points that relax a cluster, in the DFT code (107 atoms): 1,668 s on 16 vCPUs (AMD EPYC).", "r²SCAN+rVV10 points that relax a cluster, with the search for lower states (first steps chosen on PET-OMat-S v1.0.0, corrected to them), in the DFT code (107 atoms): 1,282 s on 32 vCPUs (AMD EPYC).", "RPBE points that relax a cluster, with the search for lower states (first steps chosen on PET-OMat-S v1.0.0, corrected to them), in the DFT code (107 atoms): 1,525 s on 32 vCPUs (Intel Xeon).", "PBEsol points that relax a cluster, with the search for lower states (first steps chosen on PET-OMat-S v1.0.0, corrected to them), in the DFT code (107 atoms): 522 s on 32 vCPUs (AMD EPYC).", "r²SCAN+rVV10 single points of a cluster lifted off its slab, with the search for lower states, in the DFT code (3 atoms): 233 s on 8 vCPUs (AMD EPYC 9755)."]}